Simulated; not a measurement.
{"material": "P6₃/mmc InSe(0001) on Fm-3m CeO₂(111)", "family": "junctions of semiconductors and insulators", "design": {"substrate": "CeO2", "film": "InSe", "fit": 1}, "method": "One abrupt interface between two stoichiometric slabs in vacuum, at 0 K, with the film strained to the substrate. Indices are on the axes of each space group's standard setting. Each crystal was relaxed beforehand in r²SCAN+rVV10 in VASP. The learned potential PET-MAD ranked its faces and endings, and with D3 chose the arrangement, and but for magnetic metals and some other magnets set the film's thinning and inner displacements and each slab's far face, which DFT holds as they are. r²SCAN+rVV10 in our DFT code (PAW, 480 eV, dipole correction) relaxed up to 6 Å on each side of the interface, and the same atoms of each slab alone, for up to three pairs of endings. The values are those of the pair with the highest work of separation less the cost of its two cuts, which is the potential's less what the bare slabs gain in DFT. Band edges are those of the unstrained bulk crystals in HSE06, plus any spin–orbit shift from r²SCAN in VASP, lined up by the atoms' potentials in each slab's middle, and followed to the interface along any field there.", "check_against_measurements": {"summary": "The valence offsets were compared with published measurements on 103 pairs, whatever face was measured, and the conduction offsets on 40, many of them derived from measured gaps. They were 0.91 and 0.93 eV off (root mean square). Half of the valence offsets were within 0.38 eV, but 19 missed by over 1 eV, and the worst by 3.9 eV. Sorted afterwards, those with a face that is said to be made neutral by a partly filled plane, or with a warning of a field, did no better than predicting no change, and those with a gap of over 6 eV were about 1.2 eV off. The work and the dipole are unchecked. About a fifth of the library was added after this comparison: most of its magnets, ordered alloys and semimetals, every crystal of over 24 atoms, and those with Pr, Nd or a noble gas.", "properties": {"valence offset": {"bar": "missed, with a mean error in a change of 0.92 eV, against a bar of 0.35 and 1.76 for predicting no change", "least_change_taken_as_resolved": "0.95 eV"}, "conduction offset": {"bar": "missed, with a mean error in a change of 0.70 eV, against a bar of 0.35 and 1.42 for predicting no change", "least_change_taken_as_resolved": "0.95 eV"}}}, "warnings": ["Nothing tests how far the two crystals would react in time, or whether this interface could be grown. Other faces, endings or oxygen contents can give very different values."], "substrate": {"formula": "CeO2", "space_group": "Fm-3m", "lattice_lengths_A": [5.422, 5.422, 5.422], "face": "(111)", "cells_in_the_ending": 1, "outer_planes_before_relaxing": "O, Ce at 0.8 Å, O at 1.6 Å", "on_the_relaxed_bare_face": "each element's outermost atom lies at a depth of 0.0 Å for O and 0.8 Å for Ce", "hse06_gap_eV": 3.48, "r2scan_rvv10_gap_without_spin_orbit_coupling_eV": 2.23, "spin_orbit_coupling_included": true, "bare_ionisation_energy_eV": 7.22, "bare_electron_affinity_eV": 3.74}, "film": {"formula": "InSe", "space_group": "P6_3/mmc", "lattice_lengths_A": [4.026, 4.026, 16.911], "face": "(0001)", "cells_in_the_ending": 1, "outer_planes_before_relaxing": "Se, In at 1.3 Å", "on_the_relaxed_bare_face": "each element's outermost atom lies at a depth of 0.0 Å for Se and 1.4 Å for In", "note": "The lattice lengths are the unstrained crystal's, and the bare levels the strained film's.", "hse06_gap_eV": 1.12, "r2scan_rvv10_gap_without_spin_orbit_coupling_eV": 0.81, "spin_orbit_coupling_included": true, "bare_ionisation_energy_eV": 5.61, "bare_electron_affinity_eV": 4.48}, "fit": "1 cell of InSe(0001) on 1 of CeO₂(111), with [1-210] along [10-1], in 12.7 Å² and 30 atoms; the film is strained by −4.8% and −4.8% in the plane and +2.7% along its normal", "values": {"valence_offset_eV": 1.23, "conduction_offset_eV": -1.12, "work_of_separation_J_per_m2": 0.43, "shortest_distance_across_A": 3.4, "interface_dipole_eV": -0.38, "alignment": "straddling (type I), with the lower conduction edge in InSe and the higher valence edge in InSe"}, "standard_errors": {}, "definitions": {"valence_offset_eV": "The film's valence edge less the substrate's.", "conduction_offset_eV": "The film's conduction edge less the substrate's.", "work_of_separation_J_per_m2": "The energy to part the interface into two relaxed slabs, with the film still strained.", "shortest_distance_across_A": "The shortest distance between an atom of the substrate and one of the film.", "interface_dipole_eV": "How far joining raises the film's levels against the substrate's, from where a common vacuum level puts them."}, "search": ["the learned potential PET-MAD, with D3's dispersion, relaxed 32 placings, and has a work of separation of 0.52 J/m² for this one", "CeO₂ ends, before relaxing and in one cell of its face, in O, Ce at 0.8 Å, O at 1.6 Å", "InSe ends, before relaxing and in one cell of its face, in Se, In at 1.3 Å"], "other_endings": [], "bonding": "shortest distance across 3.40 Å (Se–Ce, the film's atom first); contacts within 1.17 times their covalent radii and 0.7 Å of both atoms' shortest: Se–Ce 7.9 per nm² at 3.40 Å", "structure": {"cell_A": [[3.834, 0.0, 0.0], [-1.917, 3.32, 0.0], [0.0, 0.0, 56.0]], "symbols": "O Ce O O Ce O O Ce O O Ce O O Ce O O Ce O Se In In Se Se In In Se Se In In Se", "substrate_atoms": 18, "positions_from_the_learned_potential_A": [[0.0, 0.0, 6.7], [1.92, 1.11, 7.45], [0.0, 2.21, 8.25], [1.92, 1.11, 9.77], [-0.0, 2.22, 10.57], [1.92, 3.32, 11.34], [0.0, 2.21, 12.9], [0.0, 0.0, 13.69], [1.92, 1.11, 14.47], [0.0, 0.0, 16.04], [1.92, 1.11, 16.82], [0.0, 2.21, 17.6], [1.92, 1.11, 19.16], [0.0, 2.21, 19.94], [1.92, 3.32, 20.73], [0.0, 2.21, 22.25], [-1.91, 3.32, 23.05], [1.91, 1.1, 23.78], [-0.01, 0.04, 49.3], [1.91, 1.14, 47.93], [1.91, 1.14, 45.16], [-0.01, 0.03, 43.79], [1.91, 1.13, 40.62], [-0.01, 0.03, 39.25], [-0.01, 0.03, 36.47], [1.91, 1.13, 35.1], [-0.01, 0.03, 31.93], [1.91, 1.14, 30.57], [1.91, 1.13, 27.8], [-0.01, 0.02, 26.45]], "relaxed_positions_A": [[0.0, 0.0, 6.7], [1.92, 1.11, 7.45], [0.0, 2.21, 8.25], [1.92, 1.11, 9.77], [-0.0, 2.22, 10.57], [1.92, 3.32, 11.34], [0.0, 2.21, 12.9], [0.0, 0.0, 13.69], [1.92, 1.11, 14.47], [0.0, 0.0, 16.04], [1.92, 1.11, 16.82], [0.0, 2.21, 17.6], [1.92, 1.11, 19.17], [-0.0, 2.21, 19.95], [1.92, 3.32, 20.74], [-0.0, 2.22, 22.27], [-1.92, 3.32, 23.06], [1.92, 1.11, 23.82], [-0.01, 0.02, 49.32], [1.91, 1.13, 47.95], [1.91, 1.13, 45.18], [-0.01, 0.02, 43.81], [1.91, 1.12, 40.64], [-0.0, 0.02, 39.27], [-0.0, 0.01, 36.49], [1.91, 1.12, 35.12], [-0.01, 0.02, 31.95], [1.91, 1.13, 30.58], [1.91, 1.12, 27.81], [-0.01, 0.02, 26.46]], "largest_force_eV_per_A": 0.008}, "run_times": ["structure search with the learned potential PET-MAD and D3 (30 atoms): 87 s on 16 vCPUs (Intel Xeon).", "r²SCAN+rVV10 potentials and edges of a bulk crystal in our DFT code (3 atoms): 14 s on 16 vCPUs (AMD EPYC).", "HSE06 band edges of a bulk crystal in our DFT code (3 atoms): 74 s on 16 vCPUs (AMD EPYC).", "r²SCAN+rVV10 potentials and edges of a bulk crystal in our DFT code (8 atoms): 8 s on 16 vCPUs (Intel Xeon).", "HSE06 band edges of a bulk crystal in our DFT code (8 atoms): 14 s on 16 vCPUs (Intel Xeon).", "r²SCAN+rVV10 relaxation of a slab in our DFT code, 2 runs (18 to 30 atoms): 63 to 632 s each on 16 vCPUs (AMD EPYC).", "r²SCAN+rVV10 single point of a slab in our DFT code, 2 runs (18 to 30 atoms): 61 to 378 s each on 16 vCPUs (Intel Xeon).", "r²SCAN+rVV10 relaxation of a slab in our DFT code (12 atoms): 19 s on 16 vCPUs (AMD EPYC).", "r²SCAN+rVV10 single point of a slab in our DFT code (12 atoms): 13 s on 16 vCPUs (AMD EPYC)."]}